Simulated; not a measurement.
{"formula": "Y6Ru5Rh", "space_group": "Immm", "property": "plasma frequency and Fermi velocity", "method": {"name": "r²SCAN", "program": "The DFT code and BoltzTraP2 26.3.1", "known_error": "In our tests on 28 metals, its plasma frequencies missed the measured ones by 13% in the median and were mostly too high, most of all in the magnets Fe and FeSn, at 1.7 and 2.6 times the measured."}, "notes": ["BoltzTraP2 interpolated the bands from 8410 irreducible k-points. The sums over the Fermi surface are at 300 K, without spin–orbit coupling. The plasma frequency is Drude's, unscreened. All electrons are taken to have one mean free path λ, which isn't calculated. Correlations that make electrons heavier are left out."], "structure": {"cell": {"a": 4.804, "b": 6.784, "c": 14.403}, "sites": [["Y", "4g", 0, 0.2479, 0], ["Y", "8l", 0, 0.2511, 0.3325], ["Ru", "2b", 0, 0.5, 0.5], ["Ru", "4i", 0, 0, 0.166], ["Ru", "4j", 0.5, 0, 0.3336], ["Rh", "2c", 0.5, 0.5, 0]], "relaxed_in": "r²SCAN", "starting_structure": "a guess, made by putting other elements into another crystal's structure, and relaxing or resizing it with learned potentials"}, "values": {"plasma_frequency_eV": 5.71, "rms_fermi_velocity_1e5_m_per_s": 6.81, "resistivity_times_mean_free_path_1e-16_ohm_m2": 10.7, "lowest_plasma_frequency_eV": 5.25, "highest_plasma_frequency_eV": 6.39, "resistivity_times_mean_free_path_along_best_axis_1e-16_ohm_m2": 8.68, "resistivity_times_mean_free_path_along_worst_axis_1e-16_ohm_m2": 12.4}, "ground_state": {"method": "r²SCAN", "program": "dft", "energy_above_hull_meV_per_atom": 18, "magnetic_order": "none"}, "notes_on_the_results": {"notes": ["The plasma frequency is 6.39 eV along b, 5.45 along c and 5.25 along a, with a root mean square of 5.71. On their own k-mesh, these sums have 0.53 states per eV and atom at the Fermi level.", "The resistivity times λ is 8.68 × 10⁻¹⁶ Ω m² along b, 11.8 along c and 12.4 along a, with a harmonic mean of 10.7."]}, "run_times": {"this_property": ["r²SCAN single point with band energies, 20 runs (12 atoms, 192 k-points): from 10 s (bands at 65 k-points) to 59 s (bands at 933 k-points) on 16 vCPUs (AMD EPYC), summing to 11 min.", "BoltzTraP2, band interpolation and Boltzmann transport, 5 runs (12 atoms): from 7 s (9 bands, 65 irreducible k-points) to 54 s (9 bands, 2,800 irreducible k-points) on 4 vCPUs (AMD EPYC), summing to 90 s.", "BoltzTraP2, band interpolation and Boltzmann transport (12 atoms, 9 bands, 8,410 irreducible k-points): 4.1 min on 32 vCPUs (AMD EPYC).", "Together these used 5.2 vCPU-hours."]}}